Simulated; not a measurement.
{"material": "P4/nmm CaHI(001) on R-3m Ba₃V₂O₈(01-12)", "family": "junctions of semiconductors and insulators", "design": {"substrate": "Ba3V2O8", "film": "CaHI", "fit": 1}, "method": "One abrupt interface between two stoichiometric slabs in vacuum, at 0 K, with the film strained to the substrate. Indices are on the axes of each space group's standard setting. Each crystal was relaxed beforehand in r²SCAN+rVV10 in VASP. The learned potential PET-MAD ranked its faces and endings, and with D3 chose the arrangement, and but for magnetic metals and some other magnets set the film's thinning and inner displacements and each slab's far face, which DFT holds as they are. r²SCAN+rVV10 in our DFT code (PAW, 480 eV, dipole correction) relaxed up to 6 Å on each side of the interface, and the same atoms of each slab alone, for up to three pairs of endings. The values are those of the pair with the highest work of separation less the cost of its two cuts, which is the potential's less what the bare slabs gain in DFT. Band edges are those of the unstrained bulk crystals in HSE06, plus any spin–orbit shift from r²SCAN in VASP, lined up by the atoms' potentials in each slab's middle, and followed to the interface along any field there.", "check_against_measurements": {"summary": "The valence offsets were compared with published measurements on 103 pairs, whatever face was measured, and the conduction offsets on 40, many of them derived from measured gaps. They were 0.91 and 0.93 eV off (root mean square). Half of the valence offsets were within 0.38 eV, but 19 missed by over 1 eV, and the worst by 3.9 eV. Sorted afterwards, those with a face that is said to be made neutral by a partly filled plane, or with a warning of a field, did no better than predicting no change, and those with a gap of over 6 eV were about 1.2 eV off. The work and the dipole are unchecked. About a fifth of the library was added after this comparison: most of its magnets, ordered alloys and semimetals, every crystal of over 24 atoms, and those with Pr, Nd or a noble gas.", "properties": {"valence offset": {"bar": "missed, with a mean error in a change of 0.92 eV, against a bar of 0.35 and 1.76 for predicting no change", "least_change_taken_as_resolved": "0.95 eV"}, "conduction offset": {"bar": "missed, with a mean error in a change of 0.70 eV, against a bar of 0.35 and 1.42 for predicting no change", "least_change_taken_as_resolved": "0.95 eV"}}}, "known_limit": "Our DFT code often warns that a k-mesh, which is shifted off Γ, lacks the crystal's symmetry. For 107 bulk crystals with that warning, the HSE06 gaps were within 0.1 eV of VASP's. Its effect on the slabs is untested.", "warnings": ["Nothing tests how far the two crystals would react in time, or whether this interface could be grown. Other faces, endings or oxygen contents can give very different values."], "substrate": {"formula": "Ba3V2O8", "space_group": "R-3m", "lattice_lengths_A": [5.751, 5.751, 21.286], "face": "(01-12)", "cells_in_the_ending": 1, "outer_planes_before_relaxing": "BaO, O at 0.5 Å, V at 1.2 Å, BaO₄ at 2.1 Å", "on_the_relaxed_bare_face": "each element's outermost atom lies at a depth of 0.0 Å for O, 0.5 Å for Ba and 1.3 Å for V", "hse06_gap_eV": 5.34, "r2scan_rvv10_gap_without_spin_orbit_coupling_eV": 4.16, "spin_orbit_coupling_included": true, "bare_ionisation_energy_eV": 6.83, "bare_electron_affinity_eV": 1.49}, "film": {"formula": "CaHI", "space_group": "P4/nmm", "lattice_lengths_A": [4.012, 4.012, 8.758], "face": "(001)", "cells_in_the_ending": 1, "outer_planes_before_relaxing": "I, Ca at 1.6 Å, H₂ at 2.8 Å", "on_the_relaxed_bare_face": "each element's outermost atom lies at a depth of 0.0 Å for I, 1.6 Å for Ca and 2.9 Å for H", "note": "The lattice lengths are the unstrained crystal's, and the bare levels the strained film's.", "hse06_gap_eV": 3.91, "r2scan_rvv10_gap_without_spin_orbit_coupling_eV": 3.6, "spin_orbit_coupling_included": true, "bare_ionisation_energy_eV": 6.51, "bare_electron_affinity_eV": 2.6}, "fit": "6 cells of CaHI(001) on 2 of Ba₃V₂O₈(01-12), with [100] along [01-1-1], in 90.1 Å² and 212 atoms; the film is strained by −2.4% and −4.4% in the plane and +6.1% along its normal", "values": {"valence_offset_eV": 0.51, "conduction_offset_eV": -0.92, "work_of_separation_J_per_m2": 0.25, "shortest_distance_across_A": 3.21, "interface_dipole_eV": 0.19, "alignment": "straddling (type I), with the lower conduction edge in CaHI and the higher valence edge in CaHI"}, "standard_errors": {}, "definitions": {"valence_offset_eV": "The film's valence edge less the substrate's.", "conduction_offset_eV": "The film's conduction edge less the substrate's.", "work_of_separation_J_per_m2": "The energy to part the interface into two relaxed slabs, with the film still strained.", "shortest_distance_across_A": "The shortest distance between an atom of the substrate and one of the film.", "interface_dipole_eV": "How far joining raises the film's levels against the substrate's, from where a common vacuum level puts them."}, "search": ["the learned potential PET-MAD, with D3's dispersion, relaxed 32 placings, and has a work of separation of 0.28 J/m² for this one", "Ba₃V₂O₈ ends, before relaxing and in one cell of its face, in BaO, O at 0.5 Å, V at 1.2 Å, BaO₄ at 2.1 Å", "CaHI ends, before relaxing and in one cell of its face, in I, Ca at 1.6 Å, H₂ at 2.8 Å"], "other_endings": [], "bonding": "shortest distance across 3.21 Å (I–O, the film's atom first); contacts within 1.17 times their covalent radii and 0.7 Å of both atoms' shortest: I–Ba 4.4 per nm² at 3.58–3.97 Å", "structure": {"cell_A": [[0.0, 7.834, 0.0], [-11.502, 0.0, 0.0], [0.0, 0.0, 60.48]], "symbols": "O Ba O V O O Ba O O V O Ba O O Ba O V O O Ba O O V O Ba O O Ba O V O O Ba O O V O Ba O O Ba O V O O Ba O O V O Ba O O Ba O V O O Ba O O V O Ba O O Ba O V O O Ba O O V O Ba O O Ba O V O O Ba O O V O Ba O O Ba O V O O Ba O O V O Ba O I Ca H H Ca I I Ca H H Ca I I Ca H H Ca I I Ca H H Ca I I Ca H H Ca I I Ca H H Ca I I Ca H H Ca I I Ca H H Ca I I Ca H H Ca I I Ca H H Ca I I Ca H H Ca I I Ca H H Ca I I Ca H H Ca I I Ca H H Ca I I Ca H H Ca I I Ca H H Ca I I Ca H H Ca I I Ca H H Ca I", "substrate_atoms": 104, "positions_from_the_learned_potential_A": [[-5.76, 6.18, 7.84], [-2.88, 5.49, 8.41], [-5.78, 1.03, 8.65], [-5.76, 7.28, 9.13], [-4.29, 3.85, 9.94], [-1.46, 3.85, 9.94], [-2.87, 1.53, 10.17], [-1.45, 7.01, 10.1], [-4.3, 7.02, 10.07], [-5.75, 3.64, 10.81], [-11.5, 2.11, 11.57], [-2.87, 5.39, 11.92], [-5.75, 4.82, 12.06], [-2.88, 0.28, 12.49], [-5.75, 7.56, 12.65], [-2.87, 3.01, 12.99], [-2.88, 1.48, 13.72], [-1.48, 5.93, 14.41], [-4.27, 5.93, 14.41], [-5.75, 3.61, 14.55], [-4.27, 1.3, 14.69], [-1.48, 1.3, 14.69], [-2.88, 5.74, 15.39], [-2.88, 4.2, 16.11], [-0.0, 7.49, 16.4], [-2.88, 6.95, 16.6], [-5.75, 2.38, 17.01], [-2.88, 1.84, 17.21], [-5.75, 5.14, 17.5], [-5.75, 3.59, 18.23], [-4.35, 0.2, 18.92], [-1.4, 0.2, 18.92], [-2.88, 5.72, 19.06], [-1.4, 3.41, 19.21], [-4.35, 3.41, 19.21], [-5.75, 0.02, 19.9], [-11.5, 6.31, 20.59], [-2.9, 1.78, 20.96], [-5.75, 1.22, 21.12], [-2.91, 4.52, 21.53], [-5.76, 3.95, 21.7], [-2.76, 7.23, 22.03], [-2.87, 5.7, 22.78], [-1.44, 2.42, 23.38], [-4.28, 2.12, 23.59], [-5.94, 7.78, 23.47], [-4.35, 5.54, 23.64], [-1.43, 5.44, 23.67], [-2.76, 2.05, 24.46], [-2.38, 0.53, 25.05], [-0.01, 3.9, 25.26], [-2.83, 3.21, 25.69], [-0.01, 6.18, 7.84], [-8.63, 5.49, 8.41], [-0.03, 1.03, 8.65], [-0.01, 7.28, 9.13], [-10.04, 3.85, 9.94], [-7.21, 3.85, 9.94], [-8.62, 1.53, 10.17], [-7.2, 7.01, 10.1], [-10.05, 7.02, 10.07], [-11.5, 3.64, 10.81], [-5.75, 2.11, 11.57], [-8.62, 5.39, 11.92], [-0.0, 4.82, 12.06], [-8.63, 0.28, 12.49], [-11.5, 7.56, 12.65], [-8.62, 3.01, 12.99], [-8.63, 1.48, 13.72], [-7.23, 5.93, 14.41], [-10.03, 5.93, 14.41], [0.0, 3.61, 14.55], [-10.03, 1.3, 14.69], [-7.23, 1.3, 14.69], [-8.63, 5.74, 15.39], [-8.63, 4.2, 16.11], [-5.75, 7.49, 16.4], [-8.63, 6.95, 16.6], [0.0, 2.38, 17.01], [-8.63, 1.84, 17.21], [-11.5, 5.14, 17.5], [0.0, 3.59, 18.23], [-10.1, 0.2, 18.92], [-7.15, 0.2, 18.92], [-8.63, 5.72, 19.06], [-7.15, 3.41, 19.21], [-10.1, 3.41, 19.21], [0.0, 0.02, 19.9], [-5.76, 6.31, 20.61], [-8.63, 1.77, 20.99], [-11.47, 1.22, 21.13], [-8.71, 4.51, 21.54], [-0.0, 3.96, 21.7], [-8.57, 7.23, 22.12], [-8.65, 5.67, 22.82], [-7.24, 2.37, 23.35], [-10.05, 2.15, 23.94], [-0.15, 7.81, 23.5], [-10.11, 5.5, 23.71], [-7.19, 5.41, 23.65], [-8.41, 2.06, 24.6], [-7.98, 0.53, 25.15], [-5.6, 3.85, 25.21], [-8.17, 3.21, 25.81], [-7.8, 3.57, 52.64], [-5.89, 1.61, 51.0], [-7.8, 1.61, 49.73], [-5.89, 3.56, 49.74], [-7.8, 3.56, 48.48], [-5.89, 1.61, 46.82], [-7.8, 3.56, 43.37], [-5.88, 1.6, 41.72], [-7.8, 1.6, 40.45], [-5.88, 3.56, 40.46], [-7.8, 3.56, 39.19], [-5.89, 1.61, 37.53], [-7.8, 3.56, 34.08], [-5.89, 1.61, 32.44], [-7.8, 1.61, 31.17], [-5.89, 3.57, 31.17], [-7.82, 3.55, 29.89], [-5.88, 1.6, 28.27], [-3.97, 3.57, 52.64], [-2.05, 1.61, 51.0], [-3.97, 1.61, 49.73], [-2.05, 3.56, 49.74], [-3.97, 3.56, 48.48], [-2.05, 1.61, 46.82], [-3.97, 3.56, 43.37], [-2.05, 1.6, 41.72], [-3.97, 1.6, 40.45], [-2.05, 3.56, 40.46], [-3.97, 3.56, 39.19], [-2.05, 1.61, 37.53], [-3.97, 3.56, 34.08], [-2.05, 1.6, 32.45], [-3.98, 1.61, 31.19], [-2.06, 3.57, 31.22], [-3.95, 3.56, 29.93], [-2.04, 1.59, 28.36], [-0.13, 3.57, 52.64], [-9.72, 1.61, 51.0], [-0.14, 1.61, 49.73], [-9.72, 3.56, 49.74], [-0.13, 3.56, 48.48], [-9.72, 1.61, 46.82], [-0.13, 3.56, 43.37], [-9.72, 1.6, 41.72], [-0.13, 1.6, 40.45], [-9.72, 3.56, 40.46], [-0.13, 3.56, 39.19], [-9.72, 1.61, 37.53], [-0.13, 3.56, 34.08], [-9.72, 1.61, 32.45], [-0.13, 1.6, 31.22], [-9.71, 3.57, 31.2], [-0.14, 3.56, 29.98], [-9.74, 1.59, 28.31], [-7.8, 7.48, 52.64], [-5.89, 5.52, 51.0], [-7.8, 5.52, 49.73], [-5.89, 7.48, 49.74], [-7.8, 7.48, 48.48], [-5.89, 5.52, 46.82], [-7.8, 7.48, 43.37], [-5.88, 5.52, 41.72], [-7.8, 5.52, 40.45], [-5.88, 7.48, 40.46], [-7.8, 7.48, 39.19], [-5.89, 5.52, 37.53], [-7.8, 7.48, 34.08], [-5.89, 5.52, 32.43], [-7.81, 5.52, 31.15], [-5.89, 7.49, 31.18], [-7.82, 7.5, 29.93], [-5.89, 5.58, 28.33], [-3.97, 7.48, 52.64], [-2.05, 5.52, 51.0], [-3.97, 5.52, 49.73], [-2.05, 7.48, 49.74], [-3.97, 7.48, 48.48], [-2.05, 5.52, 46.82], [-3.97, 7.48, 43.37], [-2.05, 5.52, 41.72], [-3.97, 5.52, 40.45], [-2.05, 7.48, 40.46], [-3.97, 7.48, 39.19], [-2.05, 5.52, 37.53], [-3.97, 7.48, 34.08], [-2.06, 5.52, 32.46], [-3.97, 5.52, 31.17], [-2.05, 7.47, 31.22], [-3.95, 7.5, 29.95], [-2.06, 5.52, 28.27], [-0.13, 7.48, 52.64], [-9.72, 5.52, 51.0], [-0.14, 5.52, 49.73], [-9.72, 7.48, 49.74], [-0.13, 7.48, 48.48], [-9.72, 5.52, 46.82], [-0.13, 7.48, 43.37], [-9.72, 5.52, 41.72], [-0.13, 5.52, 40.45], [-9.72, 7.48, 40.46], [-0.13, 7.48, 39.19], [-9.72, 5.52, 37.53], [-0.13, 7.48, 34.08], [-9.72, 5.52, 32.45], [-0.13, 5.52, 31.2], [-9.72, 7.48, 31.2], [-0.14, 7.48, 29.95], [-9.72, 5.53, 28.27]], "relaxed_positions_A": [[-5.76, 6.18, 7.84], [-2.88, 5.49, 8.41], [-5.78, 1.03, 8.65], [-5.76, 7.28, 9.13], [-4.29, 3.85, 9.94], [-1.46, 3.85, 9.94], [-2.87, 1.53, 10.17], [-1.45, 7.01, 10.1], [-4.3, 7.02, 10.07], [-5.75, 3.64, 10.81], [-11.5, 2.11, 11.57], [-2.87, 5.39, 11.92], [-5.75, 4.82, 12.06], [-2.88, 0.28, 12.49], [-5.75, 7.56, 12.65], [-2.87, 3.01, 12.99], [-2.88, 1.48, 13.72], [-1.48, 5.93, 14.41], [-4.27, 5.93, 14.41], [-5.75, 3.61, 14.55], [-4.27, 1.3, 14.69], [-1.48, 1.3, 14.69], [-2.88, 5.74, 15.39], [-2.88, 4.2, 16.11], [0.0, 7.49, 16.4], [-2.88, 6.95, 16.6], [-5.75, 2.38, 17.01], [-2.88, 1.84, 17.21], [-5.75, 5.14, 17.5], [-5.75, 3.59, 18.23], [-4.35, 0.2, 18.92], [-1.4, 0.2, 18.92], [-2.88, 5.72, 19.06], [-1.4, 3.41, 19.21], [-4.35, 3.41, 19.21], [-5.75, 0.02, 19.9], [-11.5, 6.32, 20.61], [-2.89, 1.77, 20.96], [-5.75, 1.23, 21.11], [-2.91, 4.5, 21.54], [-5.76, 3.96, 21.68], [-2.76, 7.22, 22.03], [-2.87, 5.69, 22.78], [-1.45, 2.4, 23.39], [-4.28, 2.13, 23.6], [-5.92, 7.78, 23.46], [-4.35, 5.53, 23.64], [-1.43, 5.44, 23.67], [-2.77, 2.03, 24.46], [-2.41, 0.51, 25.05], [-0.02, 3.89, 25.26], [-2.8, 3.2, 25.7], [-0.01, 6.18, 7.84], [-8.63, 5.49, 8.41], [-0.03, 1.03, 8.65], [-0.01, 7.28, 9.13], [-10.04, 3.85, 9.94], [-7.21, 3.85, 9.94], [-8.62, 1.53, 10.17], [-7.2, 7.01, 10.1], [-10.05, 7.02, 10.07], [-11.5, 3.64, 10.81], [-5.75, 2.11, 11.57], [-8.62, 5.39, 11.92], [0.0, 4.82, 12.06], [-8.63, 0.28, 12.49], [-11.5, 7.56, 12.65], [-8.62, 3.01, 12.99], [-8.63, 1.48, 13.72], [-7.23, 5.93, 14.41], [-10.03, 5.93, 14.41], [0.0, 3.61, 14.55], [-10.03, 1.3, 14.69], [-7.23, 1.3, 14.69], [-8.63, 5.74, 15.39], [-8.63, 4.2, 16.11], [-5.75, 7.49, 16.4], [-8.63, 6.95, 16.6], [0.0, 2.38, 17.01], [-8.63, 1.84, 17.21], [-11.5, 5.14, 17.5], [0.0, 3.59, 18.23], [-10.1, 0.2, 18.92], [-7.15, 0.2, 18.92], [-8.63, 5.72, 19.06], [-7.15, 3.41, 19.21], [-10.1, 3.41, 19.21], [0.0, 0.02, 19.9], [-5.76, 6.32, 20.63], [-8.63, 1.76, 20.98], [-11.47, 1.22, 21.13], [-8.7, 4.5, 21.55], [-0.0, 3.96, 21.69], [-8.58, 7.22, 22.11], [-8.65, 5.66, 22.82], [-7.24, 2.37, 23.37], [-10.05, 2.15, 23.95], [-0.13, 7.8, 23.48], [-10.11, 5.48, 23.72], [-7.19, 5.41, 23.66], [-8.43, 2.04, 24.61], [-8.01, 0.51, 25.15], [-5.63, 3.85, 25.19], [-8.18, 3.19, 25.83], [-7.8, 3.57, 52.63], [-5.89, 1.61, 50.99], [-7.81, 1.61, 49.72], [-5.89, 3.56, 49.73], [-7.8, 3.56, 48.47], [-5.89, 1.61, 46.81], [-7.8, 3.56, 43.36], [-5.89, 1.61, 41.71], [-7.8, 1.61, 40.44], [-5.88, 3.56, 40.45], [-7.8, 3.56, 39.18], [-5.89, 1.61, 37.52], [-7.8, 3.56, 34.07], [-5.89, 1.61, 32.43], [-7.8, 1.61, 31.16], [-5.89, 3.57, 31.16], [-7.82, 3.55, 29.87], [-5.87, 1.61, 28.25], [-3.97, 3.57, 52.63], [-2.05, 1.61, 50.99], [-3.97, 1.61, 49.72], [-2.05, 3.56, 49.73], [-3.97, 3.56, 48.47], [-2.05, 1.61, 46.81], [-3.97, 3.56, 43.36], [-2.05, 1.61, 41.71], [-3.97, 1.61, 40.44], [-2.05, 3.56, 40.45], [-3.97, 3.56, 39.18], [-2.05, 1.61, 37.52], [-3.97, 3.56, 34.07], [-2.05, 1.6, 32.44], [-3.98, 1.61, 31.19], [-2.06, 3.57, 31.21], [-3.95, 3.55, 29.92], [-2.03, 1.59, 28.36], [-0.14, 3.57, 52.63], [-9.72, 1.61, 50.99], [-0.14, 1.61, 49.72], [-9.72, 3.56, 49.73], [-0.14, 3.56, 48.47], [-9.72, 1.61, 46.81], [-0.14, 3.56, 43.36], [-9.72, 1.61, 41.71], [-0.14, 1.61, 40.44], [-9.72, 3.56, 40.45], [-0.14, 3.56, 39.18], [-9.72, 1.61, 37.52], [-0.14, 3.56, 34.07], [-9.72, 1.61, 32.44], [-0.13, 1.6, 31.22], [-9.71, 3.57, 31.19], [-0.14, 3.56, 29.97], [-9.75, 1.59, 28.3], [-7.8, 7.48, 52.63], [-5.89, 5.52, 50.99], [-7.81, 5.52, 49.72], [-5.89, 7.48, 49.73], [-7.8, 7.48, 48.47], [-5.89, 5.52, 46.81], [-7.8, 7.48, 43.36], [-5.89, 5.52, 41.71], [-7.8, 5.52, 40.44], [-5.88, 7.48, 40.45], [-7.8, 7.48, 39.18], [-5.89, 5.52, 37.52], [-7.8, 7.48, 34.07], [-5.89, 5.52, 32.42], [-7.81, 5.52, 31.14], [-5.89, 7.49, 31.17], [-7.83, 7.5, 29.9], [-5.88, 5.57, 28.32], [-3.97, 7.48, 52.63], [-2.05, 5.52, 50.99], [-3.97, 5.52, 49.72], [-2.05, 7.48, 49.73], [-3.97, 7.48, 48.47], [-2.05, 5.52, 46.81], [-3.97, 7.48, 43.36], [-2.05, 5.52, 41.71], [-3.97, 5.52, 40.44], [-2.05, 7.48, 40.45], [-3.97, 7.48, 39.18], [-2.05, 5.52, 37.52], [-3.97, 7.48, 34.07], [-2.05, 5.52, 32.45], [-3.97, 5.52, 31.17], [-2.05, 7.47, 31.22], [-3.94, 7.5, 29.94], [-2.05, 5.52, 28.26], [-0.14, 7.48, 52.63], [-9.72, 5.52, 50.99], [-0.14, 5.52, 49.72], [-9.72, 7.48, 49.73], [-0.14, 7.48, 48.47], [-9.72, 5.52, 46.81], [-0.14, 7.48, 43.36], [-9.72, 5.52, 41.71], [-0.14, 5.52, 40.44], [-9.72, 7.48, 40.45], [-0.14, 7.48, 39.18], [-9.72, 5.52, 37.52], [-0.14, 7.48, 34.07], [-9.71, 5.52, 32.44], [-0.13, 5.52, 31.19], [-9.71, 7.47, 31.19], [-0.14, 7.48, 29.95], [-9.73, 5.52, 28.25]], "largest_force_eV_per_A": 0.046}, "run_times": ["structure search with the learned potential PET-MAD and D3 (212 atoms): 278 s on 16 vCPUs (Intel Xeon).", "r²SCAN+rVV10 potentials and edges of a bulk crystal in our DFT code, 2 runs (6 to 13 atoms): 4 to 6 s each on 16 vCPUs (AMD EPYC).", "HSE06 band edges of a bulk crystal in our DFT code, 2 runs (6 to 13 atoms): 10 to 21 s each on 16 vCPUs (AMD EPYC).", "r²SCAN+rVV10 relaxation of a slab in our DFT code, 3 runs (104 to 212 atoms): 93 to 469 s each on 16 vCPUs (AMD EPYC, Intel Xeon).", "r²SCAN+rVV10 single point of a slab in our DFT code, 3 runs (104 to 212 atoms): 69 to 1,211 s each on 16 vCPUs (AMD EPYC, Intel Xeon)."]}